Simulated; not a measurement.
{"title": "Ordered monolayers of R–NH₂ (R = butyl) on bare NiAl(110)", "method": "Plane-wave PAW DFT in VASP 6.6.1, at 0 K with no vibrations. rev-vdW-DF2 relaxed the structures, and r²SCAN+rVV10, optB88-vdW and BEEF-vdW are single points on those. The three vdW-DFs use VASP's recommended PAW datasets at 500 eV, and r²SCAN+rVV10 harder ones at 600 eV. The single points have real-space projectors, a dipole correction and on a metal a finer mesh of k-points than the relaxations. Smearing is Gaussian, of 0.15 eV on a metal and otherwise 0.03, and energies are extrapolated to none. At each density, rigid molecules with extended chains were packed from random starts, the learned potential PET-MAD-S with D3 relaxed and varied the best of those, and DFT relaxed the lowest few. The free molecule is the lowest of up to four conformers, with its chain extended.", "known_errors": "This kind of calculation missed our marks against measured monolayers, each of which was compared at its measured density, or else at the one with the lowest energy per molecule. For 33 layers the change of work function was off by 0.5 to 0.6 eV (69 to 87%, by the functional), mostly too negative, which is about as poor as guessing one value. Only 8 of those were measured from a clean face, and there rev-vdW-DF2 was off by 0.4 eV (56%). The tilts of 22 were off by 23° (109%), mostly too large. The thicknesses of 13 were off by 18%, and the densities of 18 by 19%, both mostly too small. The energies are unchecked. A second, harder search of 55 random layers found a packing over 0.1 eV lower for 3 of them, by up to 0.3 eV (16%). It moved their changes of work function, which depend strongly on the packing, by about 0.14 eV (12%) on average, and by up to 1.6 eV. Finer k-points moved 16 layers' energies by at most 0.02 eV (0.3% on average). The layer is a perfect crystal with at most three molecules in its cell, on a flat face. So small a cell can space the heads unevenly, which overstates a layer's crowding. A real layer has disordered chains, domains and pinholes, and may rebuild the face, as thiolates do on Cu, Ag and Au by binding adatoms. The search started from the stated form of the head, with acidic protons free to move, so another form may be lower. No barrier to forming the layer, or to its falling apart, was calculated. The energies leave out the entropy that a gas loses on binding, and any solvent, so they don't by themselves say which density forms. ", "face": {"name": "bare NiAl(110)", "made": "The slab was cut from the bulk crystal, with 4 atomic layers. The lowest 2 are held at the bulk's places. It keeps the lattice constants of r²SCAN+rVV10, and was relaxed again in each layer's own cell."}, "molecule": {"formula": "C₄H₁₁N", "smiles": "NCCCC", "R": "butyl"}, "equation": "R–NH₂ → RNH₂*", "notation": "* marks what is on the face, and a negative energy is downhill from the clean face and the gas. A tilt is from the face's normal, and the thickness runs from the clean face's highest atom to each molecule's highest, both other than H, and is averaged over the cell's molecules. The change of work function is that of the vacuum level over the face, against that under the slab.", "layers": [{"molecules_per_nm²": 4.33, "area_per_molecule_Å²": 23.1, "molecules_in_the_cell": 1, "k_points": "9×9", "energy_of_the_equation_per_molecule_eV": {"rev-vdW-DF2": -1.04, "r²SCAN+rVV10": -1.06, "optB88-vdW": -1.18, "BEEF-vdW": -0.71}, "energy_per_area_in_rev-vdW-DF2_eV_per_nm²": -4.5, "change_of_work_function_eV": {"rev-vdW-DF2": -2.89, "r²SCAN+rVV10": -3.04, "optB88-vdW": -2.88, "BEEF-vdW": -2.89}, "work_function_of_the_clean_slab_eV": {"rev-vdW-DF2": 4.96, "r²SCAN+rVV10": 4.9, "optB88-vdW": 4.91, "BEEF-vdW": 4.93}, "tilt_of_each_tail_degrees": [46], "thickness_Å": 5.9, "gauche_bonds_within_the_cell's_tails": 0, "each_molecule's_bonds_to_the_face_Å": ["N–Al 2.13"], "packings_relaxed_with_the_potential": 71, "DFT's_other_packings_above_it_eV_per_molecule": [0.09, 0.11]}, {"molecules_per_nm²": 3.46, "area_per_molecule_Å²": 28.9, "molecules_in_the_cell": 2, "k_points": "4×8", "energy_of_the_equation_per_molecule_eV": {"rev-vdW-DF2": -1.13, "r²SCAN+rVV10": -1.19, "optB88-vdW": -1.26, "BEEF-vdW": -0.78}, "energy_per_area_in_rev-vdW-DF2_eV_per_nm²": -3.9, "change_of_work_function_eV": {"rev-vdW-DF2": -2.47, "r²SCAN+rVV10": -2.6, "optB88-vdW": -2.46, "BEEF-vdW": -2.45}, "work_function_of_the_clean_slab_eV": {"rev-vdW-DF2": 4.91, "r²SCAN+rVV10": 4.88, "optB88-vdW": 4.89, "BEEF-vdW": 4.91}, "tilt_of_each_tail_degrees": [59, 69], "thickness_Å": 4.8, "gauche_bonds_within_the_cell's_tails": 0, "each_molecule's_bonds_to_the_face_Å": ["N–Al 2.14", "N–Al 2.13"], "packings_relaxed_with_the_potential": 80, "DFT's_other_packings_above_it_eV_per_molecule": [0.05, 0.1]}], "between_the_densities": {"molecules_per_nm²_with_the_lowest_energy_per_molecule": {"rev-vdW-DF2": 3.46, "r²SCAN+rVV10": 3.46, "optB88-vdW": 3.46, "BEEF-vdW": 3.46}, "one_density_is_within_0.05_eV_of_the_lowest_in_every_method": true, "energy_of_each_added_molecule_eV": {"from 3.46 to 4.33 per nm²": {"rev-vdW-DF2": -0.7, "r²SCAN+rVV10": -0.6, "optB88-vdW": -0.8, "BEEF-vdW": -0.4}}, "note": "An added molecule's energy is a small difference between two layers, which magnifies their errors several times."}, "structure_of_one_layer": {"molecules_per_nm²": 4.33, "cell_Å": [[-2.857, 4.041, 0.0], [-2.857, -4.041, 0.0], [0.0, 0.0, 30.0]], "atoms_Å": ["Ni -2.86 2.02 1.00 held", "Al -4.29 0.00 1.00 held", "Ni 0.00 0.00 3.02 held", "Al -1.43 -2.02 3.02 held", "Ni -2.88 -2.02 5.06", "Al -1.43 -0.01 5.03", "Ni -2.82 -0.01 6.96", "Al -1.44 2.00 7.34", "Ni -2.86 -2.02 1.00 held", "Al -1.43 0.00 1.00 held", "Ni -2.86 0.00 3.02 held", "Al -1.43 2.02 3.02 held", "Ni -2.84 2.02 5.05", "Al -4.29 0.01 5.06", "Ni -0.03 -0.01 6.97", "Al -1.42 -2.05 7.15", "N -4.16 -1.64 9.43", "C -4.20 -2.68 10.49", "C -5.56 -2.74 11.17", "C -5.57 -3.70 12.35", "C -6.91 -3.75 13.09", "H -3.24 -1.16 9.39", "H -4.86 -0.90 9.57", "H -3.42 -2.49 11.24", "H -3.98 -3.65 10.00", "H -5.84 -1.72 11.53", "H -6.33 -3.02 10.43", "H -4.77 -3.41 13.06", "H -5.30 -4.72 12.00", "H -7.16 -2.76 13.50", "H -7.72 -4.04 12.40", "H -6.89 -4.47 13.92"]}, "run_times": ["rev-vdW-DF2 relaxation of a molecule in VASP, with the learned potential PET-MAD-S choosing the steps, 2 runs (16 atoms): 189 to 276 s each on 32 vCPUs (AMD EPYC).", "single points of a molecule in VASP, in rev-vdW-DF2, optB88-vdW, BEEF-vdW (16 atoms): 224 s on 32 vCPUs (AMD EPYC).", "single points of a molecule in VASP, in r²SCAN+rVV10 (16 atoms): 197 s on 32 vCPUs (Intel Xeon).", "search over packings with the learned potential PET-MAD-S and D3 (32 atoms): 114 s on 16 vCPUs (AMD EPYC).", "rev-vdW-DF2 relaxation in VASP, with the learned potential PET-MAD-S choosing the steps, 9 runs (16 to 40 atoms): 306 to 1,081 s each on 16 vCPUs (AMD EPYC, Intel Xeon).", "single points in VASP, in rev-vdW-DF2, optB88-vdW, BEEF-vdW, 6 runs (16 to 40 atoms): 646 to 2,583 s each on 16 vCPUs (AMD EPYC).", "single points in VASP, in r²SCAN+rVV10, 4 runs (16 to 72 atoms): 1,523 to 6,714 s each on 32 vCPUs (AMD EPYC, Intel Xeon).", "single points in VASP, in rev-vdW-DF2, with spin (32 atoms): 358 s on 16 vCPUs (Intel Xeon).", "search over packings with the learned potential PET-MAD-S and D3 (72 atoms): 270 s on 32 vCPUs (Intel Xeon).", "rev-vdW-DF2 relaxation in VASP, with the learned potential PET-MAD-S choosing the steps, 3 runs (72 atoms): 1,119 to 1,192 s each on 32 vCPUs (AMD EPYC, Intel Xeon).", "single points in VASP, in rev-vdW-DF2, optB88-vdW, BEEF-vdW, 2 runs (72 atoms): 1,831 to 2,843 s each on 32 vCPUs (Intel Xeon).", "single points in VASP, in rev-vdW-DF2, with spin (72 atoms): 643 s on 32 vCPUs (AMD EPYC)."]}